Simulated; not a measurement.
{"series": "The midpoint of the slip by 1/6[1 1 -2] on (1 1 1) in fcc Ag(1−x)Zn(x)", "what_changes": "the composition", "about": "These values are gathered from the members' own records, and the series may have further members that aren't given here. A pair of members is compared in the methods that have both. The methods disagree on it if two put it in opposite orders, each by more than any stated margin, and it's otherwise too close to tell if one is within that margin. Signs are counted likewise. A percentage is null where the mean size is within the margin. Agreement between methods doesn't show that they're right.", "quantities": [{"quantity": "the fault's energy, in mJ/m²", "methods_and_checks": ["r²SCAN relaxed a member in the DFT code, with plane waves and PAW, and any other functional is a single point on that structure, scaled to its own volume but for HSE06 and TASK. The energy of slip hasn't been checked against measurements."], "members": [{"member": "x = 0", "r2SCAN": 101.0, "PBEsol": 118.0, "RPBE": 82.6}, {"member": "x = 0.083", "note": "Its 3 quasirandom cells span 0.3 mJ/m².", "r2SCAN": 94.3, "PBEsol": 110.0, "RPBE": 77.0}, {"member": "x = 0.167", "note": "Its 3 quasirandom cells span 4.4 mJ/m².", "r2SCAN": 88.8, "PBEsol": 97.8, "RPBE": 71.6}, {"member": "x = 0.25", "note": "Its 3 quasirandom cells span 2.3 mJ/m².", "r2SCAN": 80.0, "PBEsol": 87.6, "RPBE": 66.3}], "agreement": {"margin": 3.0, "all methods": {"on_each_member's_sign": {"agree": 4, "disagree": 0}, "on_each_pair's_order": {"agree": 6, "disagree": 0}}, "PBEsol against r2SCAN": {"on_each_member's_sign": {"agree": 4, "disagree": 0}, "on_each_pair's_order": {"agree": 6, "disagree": 0}, "mean_difference": 12.3, "mean_absolute_difference_as_percent_of_the_mean_size": 13.5, "mean_absolute_difference_in_changes_between_members_as_percent_of_their_mean_size": 50.9}, "RPBE against r2SCAN": {"on_each_member's_sign": {"agree": 4, "disagree": 0}, "on_each_pair's_order": {"agree": 6, "disagree": 0}, "mean_difference": -16.7, "mean_absolute_difference_as_percent_of_the_mean_size": 18.3, "mean_absolute_difference_in_changes_between_members_as_percent_of_their_mean_size": 20.7}}}]}